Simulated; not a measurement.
{"property": "nucleation of a metal on a surface: a small cluster, flat against heaped", "metal": "Mn", "atoms": 5, "substrate": "Al(111)", "series": ["Mn clusters on Al(111), by the number of atoms", "Clusters of 5 atoms on Al(111), by the metal", "Clusters of 5 Mn atoms, by the substrate"], "slab": "The slab was cut from the bulk crystal, and its lowest 32 atoms are held. Its cell has 64 atoms.", "method": "Plane-wave PAW DFT, with a dipole correction, a 3×3 k-mesh and 0.15 eV of Gaussian smearing, from which the energies are extrapolated to none. r²SCAN+rVV10 (cutoff 510 eV) chose the structures. RPBE (420 eV) and PBEsol (420 eV) relaxed those again wherever they give a value, with no wider search. Each of these has its own lattice constant. In the DFT code each final energy had a search for lower electronic states with collinear spins, which doesn't try every magnetic order. There is no spin–orbit, zero-point or thermal term, and no vibrations were calculated. The free atom is in each method's lowest state, which needn't be the real atom's.", "search": "The learned potentials PET-MAD-S v1.6.0 and PET-OMat-S v1.0.0 (with D3) relaxed 200 random, grown and altered starts, and any that split or came within 4.3 Å of its periodic image was dropped. r²SCAN+rVV10 at 450 eV on a 2×2 k-mesh shifted off Γ began to relax 24 of their low structures, and went on with 9, of which 4 had the full settings. A potential also chose some of the relaxations' steps, but every structure here ends on DFT's own forces (at most 0.06 eV/Å, or 0.08 in the other relaxed methods).", "definitions": "A cluster is heaped if an atom sits on top of others, or stands over 1.2 Å above one and clearly further from the slab, so an upright one counts. Any other is called flat, and can be tilted, puckered or even three-dimensional. Either may be a saddle. One under which a bond of the slab has parted counts apart, as reacted. Reactions, alloying and defects weren't searched for. But for their difference, the energies are of the lower of flat and heaped, and a positive binding is a gain.", "known_errors": "This method missed our own marks against measurements. In r²SCAN+rVV10, dimers' binding on metals had a median error of 47% (0.09 eV; always guessing the measured median gives 34%), too strong in 6 of 14, with the right sign in 10 of 11 changes over 0.1 eV. Lone atoms' binding, nearly all on metals, had a median error of 26% (0.53 eV; always guessing the measured median gives 15%), too strong in 21 of 26, with the right sign in 48 of 62 changes over 0.1 eV. Whether the flat cluster of six is the lower gave the observed wetting in 50 of 59 pairs, and wrongly said 'wets' in 9 and 'does not wet' in 0, while guessing that metals alone are wetted gets 50. No nitride, silica or passivated face was among these. A search of twice the effort from another seed, on 25 random pairs of this sort, ended over 0.1 eV lower for 8 of 129 structures and as much higher for 1 (by at most 1.2 eV, or 11% of that one's binding against free atoms). It found 6 forms that the first hadn't, and missed 3. With a denser mesh (and a metal one layer thicker) or a wider sheet, the binding per atom of 12 clusters of four against free atoms moved by at most 0.09 eV (2%). Heaped less flat moved by at most 0.11 eV (10% of its mean size), but for one case whose new search missed the lowest heap, by 2.0 eV.", "doubts": ["Some of these results are doubtful; see the notes after them."], "energies_eV": {"heaped less flat, for the whole cluster (positive if flat is lower)": {"r²SCAN+rVV10": 0.5, "RPBE": 0.32, "PBEsol": 0.22}, "binding per atom, against lone adatoms": {"r²SCAN+rVV10": 0.54, "RPBE": 0.57, "PBEsol": 0.78}, "binding of the last atom, against a lone adatom": {"r²SCAN+rVV10": 0.74, "RPBE": 0.82, "PBEsol": 1.18}, "binding per atom, against free atoms": {"r²SCAN+rVV10": 2.68, "RPBE": 2.42, "PBEsol": 3.29}, "binding against two clusters, of 3 and 2 atoms": {"r²SCAN+rVV10": 0.97, "RPBE": 0.91, "PBEsol": 1.17}}, "agreement_on_the_sign": {"heaped less flat, for the whole cluster (positive if flat is lower)": "all 3 methods agree", "binding per atom, against lone adatoms": "all 3 methods agree"}, "reacted_over_the_lowest_intact_in_r²SCAN+rVV10_eV": -0.08, "structures_in_r²SCAN+rVV10": {"surface_cell_ang": [[11.28, 0.0], [5.64, 9.77]], "flat": {"shape": "planar", "raised_atoms": 0, "distances_between_neighbours_ang": [2.61, 2.65, 2.68, 2.71, 2.72, 2.75, 2.84], "each_atom's_nearest_in_the_slab_ang": ["Al 2.63, Al 2.73, Al 2.86", "Al 2.55, Al 2.60, Al 2.83", "Al 2.53, Al 2.61", "Al 2.58, Al 2.60, Al 2.70", "Al 2.54, Al 2.64, Al 2.77"], "heights_over_the_clean_slab's_highest_atom_but_H_ang": [2.08, 1.9, 1.99, 1.87, 1.94], "largest_move_of_a_slab_atom_but_H_ang": 0.4, "atoms'_Hirshfeld_moments_muB": [-4.2, 4.3, 4.3, 4.2, 4.3], "moment_of_the_cell_muB": 12.5, "work_function_eV": 3.93, "binding_within_the_cluster_lifted_off_and_frozen_eV": 4.71, "binding_of_that_frozen_cluster_to_the_slab_eV": 8.68, "distance_to_its_periodic_image_ang": 6.3, "atoms_from_its_middle_ang": ["Mn -0.19 -0.81 0.12", "Mn -2.82 -0.34 -0.06", "Mn -1.03 1.70 0.04", "Mn 1.74 1.07 -0.08", "Mn 2.29 -1.62 -0.02"], "nearest_slab_atoms_ang": ["Al 0.29 2.20 -2.07", "Al 2.99 -2.95 -2.06", "Al -4.42 -0.33 -2.04", "Al 1.44 -0.39 -2.19", "Al -1.32 -0.24 -2.18", "Al 3.01 2.29 -2.00", "Al -2.87 2.04 -1.78", "Al 0.20 -2.82 -1.69", "Al 4.12 -0.28 -1.62", "Al -2.70 -2.63 -1.73", "Al -1.30 4.41 -1.84"]}, "heaped": {"shape": "three-dimensional", "raised_atoms": 1, "distances_between_neighbours_ang": [2.51, 2.54, 2.57, 2.65, 2.71, 2.73, 2.78, 3.0, 3.0], "each_atom's_nearest_in_the_slab_ang": ["Al 2.53, Al 2.59, Al 2.70", "Al 2.50, Al 2.56, Al 2.81", "Al 4.13", "Al 2.57, Al 2.64, Al 2.81", "Al 2.62, Al 2.75, Al 2.76"], "heights_over_the_clean_slab's_highest_atom_but_H_ang": [1.87, 1.89, 3.9, 1.98, 2.08], "largest_move_of_a_slab_atom_but_H_ang": 0.47, "atoms'_Hirshfeld_moments_muB": [3.9, 3.8, -4.7, 4.1, -4.3], "moment_of_the_cell_muB": 2.8, "work_function_eV": 3.76, "binding_within_the_cluster_lifted_off_and_frozen_eV": 5.55, "binding_of_that_frozen_cluster_to_the_slab_eV": 7.34, "distance_to_its_periodic_image_ang": 7.2, "atoms_from_its_middle_ang": ["Mn 1.51 0.32 -0.48", "Mn -1.41 -0.40 -0.45", "Mn -0.01 0.16 1.55", "Mn -0.53 2.10 -0.36", "Mn 0.44 -2.18 -0.26"], "nearest_slab_atoms_ang": ["Al -1.14 -1.82 -2.50", "Al 0.10 0.75 -2.53", "Al -2.62 1.05 -2.18", "Al -1.20 3.46 -2.44", "Al 3.21 0.85 -2.36", "Al 1.81 -1.54 -2.41", "Al 0.28 -4.09 -2.23", "Al 1.58 3.08 -1.94", "Al -3.85 -1.53 -2.21"]}, "reacted": {"shape": "three-dimensional", "distances_between_neighbours_ang": [2.39, 2.69, 2.74, 2.79, 2.81, 2.85, 3.15], "each_atom's_nearest_in_the_slab_ang": ["Al 2.53, Al 2.54, Al 2.58, Al 2.58, Al 2.59, Al 2.62", "Al 2.62, Al 2.66, Al 2.67, Al 2.71, Al 2.76", "Al 2.96, Al 3.06, Al 3.18, Al 3.33", "Al 2.56, Al 2.64, Al 2.68, Al 2.69, Al 2.72", "Al 2.57, Al 2.68, Al 2.71, Al 2.77"], "heights_over_the_clean_slab's_highest_atom_but_H_ang": [-0.33, 1.86, 2.02, 1.82, 1.76], "slab_bonds_parted": {"Al–Al": 21}, "largest_move_of_a_slab_atom_but_H_ang": 2.3, "atoms'_Hirshfeld_moments_muB": [2.8, 3.9, -4.2, 3.9, 4.3], "moment_of_the_cell_muB": 10.3, "work_function_eV": 4.04, "distance_to_its_periodic_image_ang": 6.5, "atoms_from_its_middle_ang": ["Mn -0.20 -1.04 -1.76", "Mn -0.17 1.62 0.43", "Mn 0.26 -1.03 0.59", "Mn 2.48 0.58 0.39", "Mn -2.37 -0.13 0.33"], "nearest_slab_atoms_ang": ["Al -2.12 -2.47 -0.94", "Al -0.20 0.34 -3.90", "Al 1.19 1.14 -1.75", "Al -1.59 1.13 -1.77", "Al 0.45 -3.47 -1.23", "Al -1.62 -2.10 -3.69", "Al 1.18 -2.15 -3.72", "Al 4.13 1.79 -1.28", "Al 1.92 3.16 -0.13", "Al 2.43 -1.43 -1.38", "Al -2.71 2.55 0.22", "Al 4.82 -0.61 -0.31", "Al -0.59 3.73 -1.29", "Al -4.39 0.87 -1.27"]}}, "lone_adatom": {"binding_against_the_free_atom_eV": {"r²SCAN+rVV10": 2.14, "RPBE": 1.85, "PBEsol": 2.51}, "in_r²SCAN+rVV10": {"each_atom's_nearest_in_the_slab_ang": ["Al 2.62, Al 2.62, Al 2.64"], "heights_over_the_clean_slab's_highest_atom_but_H_ang": [2.0], "largest_move_of_a_slab_atom_but_H_ang": 0.07, "atoms'_Hirshfeld_moments_muB": [4.7], "moment_of_the_cell_muB": 4.8, "work_function_eV": 3.95}}, "free_atom's_unpaired_electrons": {"r²SCAN+rVV10": 5.0, "RPBE": 5.0, "PBEsol": 5.0}, "clean_slab_in_r²SCAN+rVV10": {"work_function_eV": 4.14}, "other_runs": "Those of the lone adatom, the clean slab and the other references are in this pair's record of two atoms, and each smaller cluster's in its own.", "notes_on_the_results": {"doubts": ["With 2 and 5 Mn a reacted structure lies lower in r²SCAN+rVV10, so the intact ones that the energies use are only metastable."]}, "run_times": ["search for a cluster's structures on the learned potential PET-MAD-S v1.6.0 (69 atoms): 443 s on 8 vCPUs (AMD EPYC).", "search for a cluster's structures on the learned potential PET-OMat-S v1.0.0 (69 atoms): 262 s on 8 vCPUs (AMD EPYC).", "r²SCAN+rVV10 points of a first look at a cluster (first steps chosen on PET-MAD-S v1.6.0, corrected to them), in the DFT code, 11 runs (69 atoms): 163 to 410 s each on 8 vCPUs (AMD EPYC, AMD EPYC 9755, Intel Xeon).", "r²SCAN+rVV10 points of a first look at a cluster (first steps chosen on PET-OMat-S v1.0.0, corrected to them), in the DFT code, 13 runs (69 atoms): 125 to 295 s each on 8 vCPUs (AMD EPYC, AMD EPYC 9755, Intel Xeon).", "r²SCAN+rVV10 points that relax a cluster (first steps chosen on PET-OMat-S v1.0.0, corrected to them), in the DFT code, 7 runs (69 atoms): 65 to 546 s each on 8 vCPUs (AMD EPYC, Intel Xeon).", "r²SCAN+rVV10 points that relax a cluster (first steps chosen on PET-MAD-S v1.6.0, corrected to them), in the DFT code (69 atoms): 1,208 s on 8 vCPUs (Intel Xeon).", "r²SCAN+rVV10 points that relax a cluster, with the search for lower states (first steps chosen on PET-OMat-S v1.0.0, corrected to them), in the DFT code, 3 runs (69 atoms): 915 to 1,414 s each on 16 vCPUs (AMD EPYC, Intel Xeon).", "r²SCAN+rVV10 points that relax a cluster, with the search for lower states (first steps chosen on PET-MAD-S v1.6.0, corrected to them), in the DFT code (69 atoms): 3,183 s on 16 vCPUs (Intel Xeon).", "RPBE points that relax a cluster, with the search for lower states (first steps chosen on PET-OMat-S v1.0.0, corrected to them), in the DFT code (69 atoms): 409 s on 16 vCPUs (Intel Xeon).", "PBEsol points that relax a cluster, with the search for lower states (first steps chosen on PET-OMat-S v1.0.0, corrected to them), in the DFT code (69 atoms): 530 s on 16 vCPUs (Intel Xeon).", "r²SCAN+rVV10 single points of a cluster lifted off its slab, with the search for lower states, in the DFT code, 2 runs (5 atoms): 704 to 1,013 s each on 8 vCPUs (Intel Xeon).", "RPBE points that relax a cluster, with the search for lower states (first steps chosen on PET-MAD-S v1.6.0, corrected to them), in the DFT code (69 atoms): 394 s on 16 vCPUs (AMD EPYC).", "PBEsol points that relax a cluster, with the search for lower states (first steps chosen on PET-MAD-S v1.6.0, corrected to them), in the DFT code (69 atoms): 831 s on 16 vCPUs (Intel Xeon)."]}